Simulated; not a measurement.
{"reaction": "Sn(CH3)Cl3 + HCl → SnCl4 + CH4", "what": "Protolysis in the gas: the Cl of HCl takes the place of CH3 on Sn, and that leaves with its H.", "about": "One reaction of two uncharged molecules in the gas. The first is a precursor for atomic layer or chemical vapour deposition, a fragment of one or the product of its earlier exchanges, and the other a co-reactant, etchant, by-product or radical that it may meet. Such reactions run where doses overlap, and are only analogues of those on a surface. The reaction was listed by rule, so the same pair may react faster in another way, and its molecules may never have been made. Each is taken as a monomer, though some, such as BH3 and many of Al's, dimerise. Formulas show which atoms are joined, and no multiple bonds.", "method": {"program": "PySCF 2.15.1, in Gaussian basis sets with density fitting. Elements beyond Kr have scalar-relativistic core potentials, and lighter ones no relativity.", "search": "The learned potential OrbMol-v2 searched each molecule's shapes, conformers and spins. It sought the path from random guesses with the bonds half made, and by drawing the free molecules together, and followed each saddle down on both sides. Isomers of one complex are taken to interconvert freely.", "structures": "The lowest few forms of each molecule and the lowest path's saddles were relaxed in ωB97X-D3(BJ), in def2-TZVP with def2-SVP on C and H. So were that path's intermediates, and the reactants' complex and the deepest one where the potential binds them by over 34 kJ/mol, in one whole spin. That functional also gave the harmonic vibrations (by finite differences), the dipoles, the Mayer bond orders and the Hirshfeld charges, whose free atoms are spherical, spin-restricted Hartree–Fock ones.", "energies": "Single points on those structures in def2-TZVPD, with no counterpoise correction. ωB97M-V is the main method, and each molecule has the spin that is lowest in it. Open shells are unrestricted, and so is a singlet saddle, pair's complex or molecule with a partly filled d shell, where ωB97X-D3(BJ) finds that lower. Those states were tested for stability only in that functional, from which the others start. The d⁰ molecules of Cr, Ru and Os were tested too, unless a doubt says otherwise, but are taken as open shells only where all four functionals prefer that by 8 kJ/mol or more, since exact exchange favours it. Other singlet molecules are restricted and untested. r²SCAN has no exact exchange, and usually puts barriers too low. Spin–orbit coupling is left out, but for the levels of free O, OH and halogen atoms, which are from separate first-order PBE0 runs in our DFT code.", "CCSD(T)": "On restricted Hartree–Fock orbitals with a frozen core, in def2-TZVPP, plus MP2's change on going to def2-QZVPP. It isn't extrapolated to a complete basis. Transition metals' outer s and p shells, and the d shells of Ga to Br and In to I, are correlated in these valence bases with no counterpoise correction, which overbinds their saddles and complexes (by up to 26 kJ/mol, or 39%, in a few tests in MP2).", "thermal_terms": "Ideal gases at 1 bar, of rigid rotors with unscaled harmonic vibrations, each in one conformer. The entropy of modes under about 100 cm⁻¹ is damped by Grimme's formula. All the methods share these terms.", "rates": "Transition-state theory from the free reactants over each saddle, with Eckart's tunnelling. That is in series with their meeting, as hard spheres 5 Å across, and with the products' parting, by detailed balance with such a meeting (or for a single product, with its falling apart at kT/h). They're forward rates, in the limit of high pressure, with any complex in a steady state. An error of 10 kJ/mol changes one eightfold at 300 °C. The shared entropies' error can be tenfold too, and isn't in the spread."}, "known_errors": ["Against measurements on small molecules, ωB97M-V missed three of our five marks. Its reaction enthalpies are off by 7 kJ/mol on average (8%) in 27 cases with no transition metal, which passed, and by 20 (24%) in 14 with one, which missed. Its 16 rates of abstraction are off threefold on average, which passed. Its 12 other rates are off twentyfold, and their changes between like cases by 106%, which missed. The worst are its only two of transition metals: Ti(NMe2)4 with NH3 is ten million times too slow, for no known reason, and Fe(CO)4 with H2, which changes spin, 20,000 times too fast. Its 20 activation energies are off by 7 kJ/mol (42%), which missed. In that order CCSD(T), which lacks that Ti case, is off by 6%, 16%, elevenfold, eightfold and 21%. Four more cases have no calculated rate. Nearly all the rates are of silanes and germanes, and none is of Mo, W, Ru, Rh or Ir, nor of an exchange between centres, a silylation, an addition to an oxo or a transfer of O.", "In 47 random cases with a rate, most of them small, a separate search from other random starts gave one over ten times higher in 1 (2%), by 300,000 times, and over ten times lower in 2.", "DFT refines only the potential's lowest saddle for a stage, unless that fails. "], "molecules": {"Sn(CH3)Cl3": {"spin": "singlet", "reacting_bonds": ["Sn–C 2.10 Å, order 1.08"], "charges_e": ["Sn +0.56"], "dipole_D": 3.38, "symmetry_number": 3}, "HCl": {"spin": "singlet", "reacting_bonds": ["H–Cl 1.28 Å, order 0.99"], "dipole_D": 1.26, "symmetry_number": 1}, "SnCl4": {"spin": "singlet", "reacting_bonds": ["Sn–Cl 2.27 Å, order 1.04"], "charges_e": ["Sn +0.56"], "dipole_D": 0.02, "symmetry_number": 12}, "CH4": {"spin": "singlet", "reacting_bonds": ["H–C 1.10 Å, order 1.00"], "dipole_D": 0.0, "symmetry_number": 12}}, "reaction_enthalpy_at_298_K_kJ_mol": {"ωB97M-V": -68.0, "PW6B95-D3(BJ)": -72.9, "PBE0-D3(BJ)": -67.9, "r²SCAN-D4": -72.8, "CCSD(T)": -65.7, "range": "7.2 kJ/mol, 10% of their mean size", "signs": "agree"}, "of_which_zero_point_kJ_mol": 7.4, "reaction_entropy_at_298_K_J_mol_K": -22.9, "ωB97M-V_reaction_free_energy_at_1_bar_kJ_mol": {"100 °C": -59.6, "200 °C": -57.3, "300 °C": -54.9, "400 °C": -52.3}, "paths": [{"whole_spin": "singlet", "tries": 216, "path": "The lowest found. A lower one may exist.", "stages": [{"saddle_between": "the reactants' complex and the products' complex, by descents in DFT", "imaginary_mode_cm-1": "1292i", "enthalpy_over_the_free_reactants_at_298_K_kJ_mol": {"ωB97M-V": 146.8, "PW6B95-D3(BJ)": 141.4, "PBE0-D3(BJ)": 129.7, "r²SCAN-D4": 121.9, "CCSD(T)": 152.3, "range": "30.4 kJ/mol, 22% of their mean size", "signs": "agree"}, "of_which_zero_point_kJ_mol": -1.1, "entropy_at_298_K_J_mol_K": -149.4, "parting": ["Sn–C 2.28 Å, order 0.69", "H–Cl 1.61 Å, order 0.43"], "forming": ["Sn–Cl 2.63 Å, order 0.54", "H–C 1.37 Å, order 0.39"], "charge_on_the_first_reactants_atoms_e": 0.1, "structure_Å": "Sn 0.00 0.00 0.00; C 0.22 -0.79 -2.12; H -0.82 -0.64 -2.43; H 0.85 -0.59 -3.02; H 0.41 -1.84 -1.85; Cl -1.18 1.93 0.30; Cl -1.69 -1.55 0.36; Cl 1.50 -0.71 1.56; Cl 1.92 1.42 -1.11; H 1.07 0.23 -1.79"}]}], "rates": {"°C": [100, 200, 300, 400], "log10_rate_constant_cm3_per_molecule_and_s": {"ωB97M-V": [-34.2, -29.9, -27.0, -24.9], "PW6B95-D3(BJ)": [-33.4, -29.3, -26.5, -24.5], "PBE0-D3(BJ)": [-31.8, -28.0, -25.5, -23.6], "r²SCAN-D4": [-30.7, -27.1, -24.7, -23.0], "CCSD(T)": [-35.0, -30.5, -27.5, -25.4], "range": [4.3, 3.4, 2.8, 2.4]}, "ωB97M-V_log10_chance_per_collision": [-24.8, -20.5, -17.7, -15.7], "ωB97M-V_limited_at_300_°C_by": "a saddle", "ωB97M-V_tunnelling_factor_at_the_highest_saddle": [3.7, 2.1, 1.6, 1.4]}, "run_times": ["search over shapes, conformers and spins, with the learned potential OrbMol-v2, 4 runs (2 to 8 atoms): 9 to 23 s each on 4 vCPUs (AMD EPYC, Intel Xeon).", "ωB97X-D3(BJ) relaxations and vibrations, and single points in four functionals, in PySCF, 2 runs (5 to 8 atoms): 148 to 289 s each on 8 vCPUs (Intel Xeon).", "ωB97X-D3(BJ) relaxations and vibrations, and single points in four functionals, in PySCF, 2 runs (2 to 5 atoms): 8 to 15 s each on 4 vCPUs (AMD EPYC).", "search for a reaction's path, with the learned potential OrbMol-v2, 2 runs (10 atoms): 165 to 390 s each on 16 vCPUs (AMD EPYC).", "ωB97X-D3(BJ) saddle search and vibrations, and single points in four functionals, in PySCF (10 atoms): 1,469 s on 8 vCPUs (AMD EPYC).", "CCSD(T) in a triple-zeta basis, and MP2 in that and a quadruple-zeta one, in PySCF (10 atoms): 889 s on 16 vCPUs (AMD EPYC).", "CCSD(T) in a triple-zeta basis, and MP2 in that and a quadruple-zeta one, in PySCF, 2 runs (5 to 8 atoms): 290 to 520 s each on 8 vCPUs (AMD EPYC).", "CCSD(T) in a triple-zeta basis, and MP2 in that and a quadruple-zeta one, in PySCF, 2 runs (2 to 5 atoms): 4 to 7 s each on 4 vCPUs (AMD EPYC)."]}